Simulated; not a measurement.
{"formula": "HgAt3", "space_group": "C2", "property": "Bader charges", "method": {"name": "r²SCAN+rVV10, with Bader's analysis of the density", "program": "our DFT code", "known_error": "In our tests on over 100 crystals, our DFT code's and VASP's mean charges of an element differed by 0.01 e in the median, and by about 0.3 e at most, in perchlorates, where our DFT code's match a calculation with all the electrons."}, "notes": ["Sites are numbered by element in the order of the structure's list, and are given only where an element's atoms differ by 0.05 e or more.", "A Bader charge is not an oxidation state: in a salt it's usually smaller, and in an alloy it also counts how the atoms share the space.", "Our own script averages the atoms' charges, and gives any maximum of the density on a bond between two like atoms of a non-metal or metalloid to those atoms.", "The values leave out spin–orbit coupling.", "The remaining notes are on the crystal's structure and ground state.", "Nearly all the compounds of At from which the hull is built are copies of like elements' compounds, so a missing competing phase is likelier than usual.", "Spin–orbit coupling, left out unless a result names it, is strong in At. In our r²SCAN tests it raised four astatides' formation energies by 0.2 eV per At atom, lowered KAtF₄'s by as much, and narrowed the astatides' gaps by up to 0.9 eV.", "The ground state's two gaps alone don't show whether spin–orbit coupling has inverted the bands.", "Without spin–orbit coupling, a narrow gap in r²SCAN+rVV10 of a compound of Sb, Te, Hg or Tl can be too wide as well as too narrow.", "With spin–orbit coupling a gap in r²SCAN+rVV10 is usually too narrow, unless the bands are inverted, so it needn't be nearer the real one than the gap without."], "structure": {"cell": {"a": 12.773, "b": 7.024, "c": 8.715, "beta": 117.83}, "sites": [["Hg", "4c", 0.1827, 0, 0.0771], ["At", "2a", 0, 0.7156, 0], ["At", "2b", 0, 0.7552, 0.5], ["At", "4c", 0.1077, 0.2564, 0.7828], ["At", "4c", 0.2285, 0.2654, 0.363]], "relaxed_in": "r²SCAN+rVV10", "starting_structure": "a guess, made by putting other elements into another crystal's structure, with its cell estimated from like compounds, by learned potentials and a fit to DFT's volumes"}, "values": {"mean_charges_e": {"Hg": 0.29, "At": -0.1}, "charges_of_unlike_sites_e": {"At1": -0.13, "At2": 0.02, "At3": -0.13, "At4": -0.11}, "mean_basin_volumes_Å3": {"Hg": 28.7, "At": 48.1}}, "ground_state": {"method": "r²SCAN+rVV10", "program": "our DFT code", "energy_above_hull_meV_per_atom": 3, "magnetic_order": "none"}, "run_times": {"this_property": ["Our DFT code, r²SCAN+rVV10 single point with Bader charges (8 atoms, 120 k-points): 99 s on 4 vCPUs (Intel Xeon)."]}}